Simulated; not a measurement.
{"material": "Fm-3m VH₂(110) on Pa-3 MgTe₂(110)", "family": "metals on semiconductors and insulators", "design": {"substrate": "MgTe2", "film": "VH2", "fit": 1}, "method": "One abrupt interface between two stoichiometric slabs in vacuum, at 0 K, with the film strained to the substrate. Indices are on the axes of each space group's standard setting. Each crystal was relaxed beforehand in r²SCAN+rVV10 in VASP. The learned potential PET-MAD ranked its faces and endings, and with D3 chose the arrangement, and but for magnetic metals and some other magnets set the film's thinning and inner displacements and each slab's far face, which DFT holds as they are. r²SCAN+rVV10 in our DFT code (PAW, 480 eV, dipole correction) relaxed up to 6 Å on each side of the interface, and the same atoms of each slab alone, for up to three pairs of endings. The values are those of the pair with the highest work of separation less the cost of its two cuts, which is the potential's less what the bare slabs gain in DFT. Band edges are those of the unstrained bulk crystals in HSE06, plus any spin–orbit shift from r²SCAN in VASP, lined up by the atoms' potentials in each slab's middle, and followed to the interface along any field there.", "check_against_measurements": {"summary": "The barriers were compared with published measurements on 249 pairs, whatever face was measured and with a pair's two barriers related by its measured gap, and were 0.45 eV off for electrons and 0.53 for holes (root mean square), with the largest misses on wide gaps. Their differences between two substrates under one metal beat predicting none, though for electrons only narrowly without the gaps of over 5 eV, but those between two metals on one substrate didn't: they were 0.44 eV off against 0.38, though 70% of those measured at 0.2 eV or more had the right sign. The works were compared with those of 62 pairs, mostly from liquid drops on ceramics or glass and then raised by 28% (the median by which the solid metals' calculated surface energies exceed their liquids' measured surface tensions), and were 0.76 J/m² too high on average, most of all on nitrides, SiC and diamond, and their differences were worse than predicting none (1.04 against 0.54 J/m²). The dipole is unchecked. Where two metals' barriers were calculated to differ by 0.65 eV or more, the measured difference was typically a third of that, so a ranking of metals is the calculation's, and may not hold in real contacts. The 25 electron barriers that were calculated at 0.6 eV or less, with 1.5 eV or more for holes, were 0.5 eV too low on average. About a fifth of the library was added after this comparison: most of its magnets, ordered alloys and semimetals, every crystal of over 24 atoms, and those with Pr, Nd or a noble gas. Eleven electron barriers with those metals, seven of them Cr's, were then 0.77 eV off, or 0.43 without Cr on BN, which was 2.2 eV too low. Three more were stopped unfinished.", "properties": {"electron barrier": {"bar": "missed, with an error in a change of substrate of 0.63 eV, against a bar of 0.40 and 1.31 for predicting no change", "least_change_taken_as_resolved": "0.65 eV"}, "hole barrier": {"bar": "missed, with an error in a change of substrate of 0.80 eV, against a bar of 0.40 and 1.71 for predicting no change", "least_change_taken_as_resolved": "0.8 eV"}}, "failed": {"a barrier's change between two metals on one substrate": "an error of 0.44 eV, against a bar of 0.40 and 0.38 for predicting no change", "work of separation": "an error in a change of 1.04 J/m², against a bar of 0.45 and 0.54 for predicting no change"}}, "known_limit": "Against measurements of liquid metals on crystals with a gap, this method's works of separation did worse than predicting no change. They are those of ideal, clean faces, and can be many times the measured ones, above all on diamond, SiC and nitrides.", "warnings": ["VH₂ is taken to have no magnetic order, and so has no spin here, whether or not r²SCAN would give it a moment.", "Nothing tests how far the two crystals would react in time, or whether this interface could be grown. Other faces, endings or oxygen contents can give very different values."], "caution": "Some of these results are doubtful; see the notes after them.", "substrate": {"formula": "MgTe2", "space_group": "Pa-3", "lattice_lengths_A": [7.043, 7.043, 7.043], "face": "(110)", "cells_in_the_ending": 1, "outer_planes_before_relaxing": "Te, Mg₂Te₂ at 1.1 Å, Te₂ at 2.4 Å (the cut goes through a plane of Te₂, and leaves it partly filled, with Te)", "on_the_relaxed_bare_face": "each element's outermost atom lies at a depth of 0.0 Å for Te and 1.5 Å for Mg", "hse06_gap_eV": 1.74, "r2scan_rvv10_gap_without_spin_orbit_coupling_eV": 1.33, "spin_orbit_coupling_included": true, "bare_ionisation_energy_eV": 5.43, "bare_electron_affinity_eV": 3.69}, "film": {"formula": "VH2", "space_group": "Fm-3m", "lattice_lengths_A": [4.182, 4.182, 4.182], "face": "(110)", "cells_in_the_ending": 1, "outer_planes_before_relaxing": "VH₂, VH₂ at 1.5 Å, VH₂ at 3.0 Å", "on_the_relaxed_bare_face": "each element's outermost atom lies at a depth of 0.0 Å for H and 0.4 Å for V", "note": "The lattice lengths are the unstrained crystal's, and the bare levels the strained film's.", "bare_work_function_eV": 3.86}, "fit": "6 cells of VH₂(110) on 1 of MgTe₂(110), with [1-1-1] along [001], in 70.2 Å² and 180 atoms; the film is strained by −2.8% and −2.8% in the plane and +1.7% along its normal", "values": {"electron_barrier_eV": 0.65, "hole_barrier_eV": 1.09, "work_of_separation_J_per_m2": 1.37, "shortest_distance_across_A": 2.31, "interface_dipole_eV": -0.47}, "standard_errors": {}, "definitions": {"electron_barrier_eV": "The substrate's conduction edge less the Fermi level.", "hole_barrier_eV": "The Fermi level less the substrate's valence edge.", "work_of_separation_J_per_m2": "The energy to part the interface into two relaxed slabs, with the film still strained.", "shortest_distance_across_A": "The shortest distance between an atom of the substrate and one of the film.", "interface_dipole_eV": "How far joining raises the film's levels against the substrate's, from where a common vacuum level puts them."}, "search": ["the learned potential PET-MAD, with D3's dispersion, relaxed 32 placings, and has a work of separation of 1.24 J/m² for this one", "MgTe₂ ends, before relaxing and in one cell of its face, in Te, Mg₂Te₂ at 1.1 Å, Te₂ at 2.4 Å (the cut goes through a plane of Te₂, and leaves it partly filled, with Te)", "VH₂ ends, before relaxing and in one cell of its face, in VH₂, VH₂ at 1.5 Å, VH₂ at 3.0 Å"], "other_endings": [], "bonding": "shortest distance across 2.31 Å (H–Te, the film's atom first); contacts within 1.17 times their covalent radii and 0.7 Å of both atoms' shortest: V–Te 8.6 per nm² at 2.66–2.83 Å, V–Mg 2.9 per nm² at 2.99–3.01 Å", "structure": {"cell_A": [[7.043, 0.0, 0.0], [0.0, 9.96, 0.0], [0.0, 0.0, 46.08]], "symbols": "Te Mg Mg Te Te Te Te Mg Mg Te Te Te Te Mg Mg Te Te Te Te Mg Mg Te Te Te Te Mg Mg Te Te Te Te Mg Mg Te Te Te Te Mg Mg Te Te Te Te Mg Mg Te Te Te Te Mg Mg Te Te Te V H H V H H V H H V H H V H H V H H V H H V H H V H H V H H V H H V H H V H H V H H V H H V H H V H H V H H V H H V H H V H H V H H V H H V H H V H H V H H V H H V H H V H H V H H V H H V H H V H H V H H V H H V H H V H H V H H V H H V H H V H H V H H", "substrate_atoms": 54, "positions_from_the_learned_potential_A": [[4.68, 4.92, 6.54], [6.94, 0.11, 8.17], [7.02, 5.01, 8.08], [2.59, 1.09, 7.69], [4.37, 8.89, 7.61], [2.85, 5.05, 8.64], [6.17, 2.6, 9.17], [3.57, 7.52, 10.11], [3.38, 2.48, 10.16], [6.23, 6.39, 10.37], [0.88, 8.56, 10.29], [0.77, 2.49, 11.42], [4.3, 0.02, 11.57], [0.0, 4.98, 12.72], [0.0, 0.0, 12.72], [2.72, 6.11, 12.72], [4.32, 3.85, 12.72], [2.72, 0.0, 13.85], [6.25, 7.47, 14.08], [3.52, 2.49, 15.21], [3.52, 7.47, 15.21], [6.25, 1.36, 15.21], [0.8, 3.62, 15.21], [0.8, 7.47, 16.34], [4.32, 4.98, 16.57], [0.0, 0.0, 17.7], [0.0, 4.98, 17.7], [2.72, 1.13, 17.7], [4.32, 8.83, 17.7], [2.72, 4.98, 18.83], [6.25, 2.49, 19.06], [3.52, 7.47, 20.19], [3.52, 2.49, 20.19], [6.25, 6.34, 20.19], [0.8, 8.6, 20.19], [0.8, 2.49, 21.32], [4.32, 0.0, 21.55], [0.0, 4.98, 22.68], [0.0, 0.0, 22.68], [2.72, 6.11, 22.68], [4.32, 3.85, 22.68], [2.78, 9.92, 23.89], [6.26, 7.49, 24.1], [3.61, 2.63, 25.18], [3.56, 7.28, 25.21], [6.17, 1.31, 25.26], [0.86, 3.45, 24.9], [0.87, 7.64, 26.35], [3.84, 4.94, 26.75], [6.91, 9.94, 27.74], [6.46, 5.27, 26.49], [2.55, 1.13, 28.13], [4.3, 8.6, 28.06], [0.55, 3.75, 28.44], [3.57, 7.01, 39.17], [5.34, 7.0, 39.54], [6.5, 5.36, 39.54], [5.92, 6.18, 37.99], [5.32, 4.54, 37.85], [4.18, 6.16, 37.85], [3.57, 7.01, 36.39], [5.36, 6.98, 36.42], [6.48, 5.39, 36.42], [5.92, 6.18, 34.91], [5.35, 4.5, 34.91], [4.15, 6.2, 34.91], [3.57, 7.0, 33.4], [5.35, 6.99, 33.41], [6.49, 5.39, 33.41], [5.92, 6.21, 31.87], [5.33, 4.56, 31.95], [4.17, 6.19, 31.92], [3.47, 7.01, 30.55], [5.32, 7.02, 30.4], [6.5, 5.35, 30.44], [3.57, 2.03, 39.17], [5.34, 2.02, 39.54], [6.5, 0.38, 39.54], [5.92, 1.2, 37.99], [5.32, 9.52, 37.85], [4.18, 1.18, 37.85], [3.57, 2.03, 36.39], [5.36, 2.0, 36.42], [6.48, 0.41, 36.42], [5.92, 1.2, 34.91], [5.35, 9.48, 34.91], [4.15, 1.22, 34.91], [3.59, 2.04, 33.43], [5.38, 1.99, 33.38], [6.47, 0.4, 33.37], [5.92, 1.2, 31.78], [5.33, 9.5, 31.93], [4.17, 1.18, 32.0], [3.66, 2.08, 30.61], [5.37, 1.94, 30.15], [6.54, 0.46, 29.95], [5.92, 8.67, 39.17], [0.65, 8.66, 39.54], [1.81, 7.02, 39.54], [1.23, 7.84, 37.99], [0.63, 6.2, 37.85], [6.52, 7.82, 37.85], [5.92, 8.67, 36.39], [0.66, 8.64, 36.42], [1.79, 7.05, 36.42], [1.23, 7.84, 34.91], [0.65, 6.16, 34.91], [6.49, 7.86, 34.91], [5.93, 8.67, 33.39], [0.67, 8.61, 33.35], [1.78, 7.07, 33.36], [1.22, 7.86, 31.7], [0.63, 6.21, 31.93], [6.49, 7.88, 31.86], [5.95, 8.8, 30.44], [0.65, 8.63, 30.06], [1.75, 7.05, 30.1], [5.92, 3.69, 39.17], [0.65, 3.68, 39.54], [1.81, 2.04, 39.54], [1.23, 2.86, 37.99], [0.63, 1.22, 37.85], [6.52, 2.84, 37.85], [5.92, 3.69, 36.39], [0.66, 3.66, 36.42], [1.79, 2.07, 36.42], [1.23, 2.86, 34.91], [0.65, 1.18, 34.91], [6.49, 2.88, 34.91], [5.91, 3.71, 33.42], [0.63, 3.7, 33.48], [1.82, 2.0, 33.49], [1.24, 2.83, 32.04], [0.63, 1.17, 31.95], [6.52, 2.83, 32.0], [5.88, 3.6, 30.59], [0.63, 3.68, 30.72], [1.8, 2.04, 30.6], [1.23, 0.37, 39.17], [3.0, 0.36, 39.54], [4.15, 8.68, 39.54], [3.57, 9.5, 37.99], [2.97, 7.86, 37.85], [1.83, 9.48, 37.85], [1.22, 0.37, 36.39], [3.01, 0.34, 36.42], [4.14, 8.71, 36.42], [3.57, 9.5, 34.91], [3.0, 7.82, 34.91], [1.8, 9.52, 34.91], [1.21, 0.35, 33.42], [2.98, 0.37, 33.47], [4.16, 8.67, 33.46], [3.57, 9.51, 32.0], [2.96, 7.87, 31.97], [1.81, 9.51, 31.95], [1.16, 0.31, 30.51], [3.0, 0.36, 30.61], [4.12, 8.7, 30.61], [1.23, 5.35, 39.17], [3.0, 5.34, 39.54], [4.15, 3.7, 39.54], [3.57, 4.52, 37.99], [2.97, 2.88, 37.85], [1.83, 4.5, 37.85], [1.22, 5.35, 36.39], [3.01, 5.32, 36.42], [4.14, 3.73, 36.42], [3.57, 4.52, 34.91], [3.0, 2.84, 34.91], [1.8, 4.54, 34.91], [1.22, 5.37, 33.41], [3.01, 5.3, 33.37], [4.13, 3.75, 33.37], [3.57, 4.54, 31.73], [2.98, 2.89, 32.0], [1.82, 4.5, 31.99], [1.31, 5.34, 30.56], [3.06, 5.32, 30.13], [4.13, 3.73, 30.15]], "relaxed_positions_A": [[4.68, 4.92, 6.54], [6.94, 0.11, 8.17], [7.02, 5.01, 8.08], [2.59, 1.09, 7.69], [4.37, 8.89, 7.61], [2.85, 5.05, 8.64], [6.17, 2.6, 9.17], [3.57, 7.52, 10.11], [3.38, 2.48, 10.16], [6.23, 6.39, 10.37], [0.88, 8.56, 10.29], [0.77, 2.49, 11.42], [4.3, 0.02, 11.57], [0.0, 4.98, 12.72], [0.0, 0.0, 12.72], [2.72, 6.11, 12.72], [4.32, 3.85, 12.72], [2.72, 0.0, 13.85], [6.25, 7.47, 14.08], [3.52, 2.49, 15.21], [3.52, 7.47, 15.21], [6.25, 1.36, 15.21], [0.8, 3.62, 15.21], [0.8, 7.47, 16.34], [4.32, 4.98, 16.57], [0.0, 0.0, 17.7], [0.0, 4.98, 17.7], [2.72, 1.13, 17.7], [4.32, 8.83, 17.7], [2.72, 4.98, 18.83], [6.25, 2.49, 19.06], [3.52, 7.47, 20.19], [3.52, 2.49, 20.19], [6.25, 6.34, 20.19], [0.8, 8.6, 20.19], [0.8, 2.49, 21.32], [4.32, 0.0, 21.55], [0.0, 4.98, 22.68], [0.0, 0.0, 22.68], [2.72, 6.11, 22.68], [4.32, 3.85, 22.68], [2.78, 9.9, 23.88], [6.28, 7.5, 24.1], [3.61, 2.59, 25.19], [3.57, 7.24, 25.23], [6.18, 1.29, 25.3], [0.86, 3.43, 24.93], [0.9, 7.66, 26.35], [3.81, 4.9, 26.77], [6.92, 9.92, 27.85], [6.43, 5.32, 26.46], [2.54, 1.2, 28.21], [4.38, 8.43, 28.16], [0.48, 3.92, 28.51], [3.57, 7.02, 39.27], [5.34, 7.01, 39.64], [6.5, 5.37, 39.64], [5.92, 6.19, 38.08], [5.32, 4.55, 37.95], [4.17, 6.17, 37.95], [3.57, 7.02, 36.48], [5.36, 6.98, 36.52], [6.48, 5.39, 36.52], [5.92, 6.19, 35.01], [5.35, 4.51, 35.01], [4.14, 6.21, 35.01], [3.58, 7.01, 33.49], [5.36, 7.0, 33.5], [6.48, 5.39, 33.49], [5.92, 6.22, 31.98], [5.33, 4.54, 32.0], [4.14, 6.23, 31.94], [3.55, 7.08, 30.5], [5.39, 7.01, 30.44], [6.49, 5.37, 30.52], [3.57, 2.04, 39.27], [5.34, 2.03, 39.64], [6.5, 0.39, 39.64], [5.92, 1.21, 38.08], [5.32, 9.53, 37.95], [4.17, 1.19, 37.95], [3.57, 2.04, 36.48], [5.36, 2.0, 36.52], [6.48, 0.41, 36.52], [5.92, 1.21, 35.01], [5.35, 9.49, 35.01], [4.14, 1.23, 35.01], [3.59, 2.04, 33.53], [5.37, 2.0, 33.45], [6.47, 0.42, 33.44], [5.9, 1.22, 31.82], [5.35, 9.5, 31.96], [4.15, 1.23, 32.02], [3.59, 2.07, 30.59], [5.32, 1.98, 30.17], [6.47, 0.5, 30.08], [5.92, 8.68, 39.27], [0.65, 8.67, 39.64], [1.81, 7.03, 39.64], [1.23, 7.85, 38.08], [0.62, 6.21, 37.95], [6.52, 7.83, 37.95], [5.92, 8.68, 36.48], [0.66, 8.64, 36.52], [1.79, 7.05, 36.52], [1.22, 7.85, 35.01], [0.65, 6.17, 35.01], [6.49, 7.87, 35.01], [5.93, 8.68, 33.48], [0.67, 8.62, 33.42], [1.79, 7.08, 33.43], [1.24, 7.85, 31.79], [0.65, 6.19, 32.0], [6.5, 7.9, 31.92], [5.95, 8.77, 30.47], [0.67, 8.62, 30.09], [1.79, 7.04, 30.16], [5.92, 3.7, 39.27], [0.65, 3.69, 39.64], [1.81, 2.05, 39.64], [1.23, 2.87, 38.08], [0.62, 1.23, 37.95], [6.52, 2.85, 37.95], [5.92, 3.7, 36.48], [0.66, 3.66, 36.52], [1.79, 2.07, 36.52], [1.22, 2.87, 35.01], [0.65, 1.19, 35.01], [6.49, 2.89, 35.01], [5.91, 3.71, 33.51], [0.63, 3.71, 33.56], [1.82, 2.01, 33.58], [1.23, 2.83, 32.15], [0.63, 1.16, 31.99], [6.5, 2.86, 32.05], [5.87, 3.63, 30.61], [0.62, 3.67, 30.8], [1.76, 2.07, 30.62], [1.22, 0.38, 39.27], [2.99, 0.37, 39.64], [4.15, 8.69, 39.64], [3.57, 9.51, 38.08], [2.97, 7.87, 37.95], [1.83, 9.49, 37.95], [1.22, 0.38, 36.48], [3.01, 0.34, 36.52], [4.13, 8.71, 36.52], [3.57, 9.51, 35.01], [3.0, 7.83, 35.01], [1.8, 9.53, 35.01], [1.21, 0.36, 33.51], [2.98, 0.37, 33.55], [4.16, 8.68, 33.54], [3.57, 9.52, 32.09], [3.0, 7.83, 31.98], [1.79, 9.52, 31.99], [1.17, 0.33, 30.52], [3.01, 0.33, 30.61], [4.14, 8.78, 30.62], [1.22, 5.36, 39.27], [2.99, 5.35, 39.64], [4.15, 3.71, 39.64], [3.57, 4.53, 38.08], [2.97, 2.89, 37.95], [1.83, 4.51, 37.95], [1.22, 5.36, 36.48], [3.01, 5.32, 36.52], [4.13, 3.73, 36.52], [3.57, 4.53, 35.01], [3.0, 2.85, 35.01], [1.8, 4.55, 35.01], [1.23, 5.38, 33.51], [3.02, 5.32, 33.43], [4.12, 3.75, 33.44], [3.56, 4.54, 31.81], [3.0, 2.86, 32.04], [1.81, 4.52, 32.05], [1.29, 5.33, 30.61], [3.04, 5.35, 30.19], [4.1, 3.73, 30.18]], "largest_force_eV_per_A": 0.077}, "notes_on_the_results": {"warnings": ["MgTe₂'s bare levels, and so the dipole, are those of its partly filled plane, and may be far from a real surface's. So may the line-up, where the crystals hardly bond.", "The joined cell has rearranged, moving an atom of Te in MgTe₂ by 2.5 Å, and another search could end elsewhere."]}, "run_times": ["structure search with the learned potential PET-MAD and D3 (180 atoms): 400 s on 16 vCPUs (Intel Xeon).", "r²SCAN+rVV10 potentials and edges of a bulk crystal in our DFT code (12 atoms): 6 s on 16 vCPUs (AMD EPYC).", "HSE06 band edges of a bulk crystal in our DFT code (12 atoms): 18 s on 16 vCPUs (AMD EPYC).", "r²SCAN+rVV10 relaxation of a slab in our DFT code, 3 runs (54 to 180 atoms): 54 to 322 s each on 16 vCPUs (Intel Xeon).", "r²SCAN+rVV10 single point of a slab in our DFT code, 3 runs (54 to 180 atoms): 135 to 468 s each on 16 vCPUs (Intel Xeon)."]}